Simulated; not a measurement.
{"formula": "KBaAsS3", "space_group": "P2_1/c", "property": "effective masses", "method": {"name": "r²SCAN+rVV10 without spin–orbit coupling or phonons, as the bare bands' conductivity masses, averaged over each edge's carriers at 300 K", "program": "The DFT code and BoltzTraP2 26.3.1", "known_error": "In our tests against HSE06 with spin–orbit coupling, r²SCAN's mean masses were 8% off for the electrons of 12 semiconductors and 13% off for the holes of nine, which were mostly too light."}, "notes": ["A carrier's mass is the harmonic mean over directions.", "The distance to the next band is the least at one k-point, among the states within 0.1 eV of the edge.", "Coordinates of k are in the reciprocal axes of the conventional cell.", "The remaining notes are on the crystal's structure and ground state.", "The gap in r²SCAN+rVV10 is typically 20 to 30% too narrow, by our tests."], "values": {"electron_mass_mₑ": 1.9, "electron_masses_by_direction_mₑ": {"at 4° from [10−1]": 1.2, "along b": 2.3, "at 4° from [101]": 4.0}, "electron_density_of_states_mass_mₑ": 4.5, "effective_density_of_conduction_states_at_300_K_per_cm3": 2.4e+20, "conduction_bottom_at": "near k = (0.2, 0, 0.13)", "distance_to_the_next_conduction_band_eV": 0.0, "hole_mass_mₑ": 2.0, "hole_masses_by_direction_mₑ": {"at 10° from [101]": 0.94, "along b": 4.8, "at 9° from [10−1]": 5.1}, "hole_density_of_states_mass_mₑ": 2.9, "effective_density_of_valence_states_at_300_K_per_cm3": 1.2e+20, "valence_top_at": "zone-boundary point k = (0.5, 0, 0)", "distance_to_the_next_valence_band_eV": 0.0}, "structure": {"cell": {"a": 8.872, "b": 8.87, "c": 8.946, "beta": 107.76}, "sites": [["K", "4e", 0.0957, 0.0963, 0.207], ["Ba", "4e", 0.4223, 0.7179, 0.4663], ["As", "4e", 0.2537, 0.0374, 0.6416], ["S", "4e", 0.1482, 0.694, 0.1031], ["S", "4e", 0.2245, 0.0959, 0.8748], ["S", "4e", 0.4768, 0.012, 0.2777]], "relaxed_in": "r²SCAN+rVV10", "starting_structure": "a guess, made by putting other elements into another crystal's structure, and relaxing or resizing it with learned potentials"}, "ground_state": {"method": "r²SCAN+rVV10", "program": "dft", "energy_above_hull_meV_per_atom": 0, "magnetic_order": "none"}, "run_times": {"this_property": ["r²SCAN+rVV10 single point with band energies, 6 runs (24 atoms, 16 k-points): from 17 s (bands at 32 k-points) to 79 s (bands at 320 k-points) on 16 vCPUs, summing to 4.0 min.", "r²SCAN+rVV10 single point with band energies (24 atoms, 16 k-points, bands at 1 k-point): 8 s on 4 vCPUs (AMD EPYC).", "BoltzTraP2, band interpolation and Boltzmann transport (24 atoms, 8 bands, 729 irreducible k-points): 13 s on 4 vCPUs (AMD EPYC).", "Together these used 66 vCPU-minutes."]}}